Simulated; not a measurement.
{"material": "P2₁/c SrNb₂O₆(010) on Fd-3m Ge(110)", "family": "junctions of semiconductors and insulators", "design": {"substrate": "Ge", "film": "SrNb2O6", "fit": 1}, "method": "One abrupt interface between two stoichiometric slabs in vacuum, at 0 K, with the film strained to the substrate. Indices are on the axes of each space group's standard setting. Each crystal was relaxed beforehand in r²SCAN+rVV10 in VASP. The learned potential PET-MAD ranked its faces and endings, and with D3 chose the arrangement, and but for magnetic metals and some other magnets set the film's thinning and inner displacements and each slab's far face, which DFT holds as they are. r²SCAN+rVV10 in our DFT code (PAW, 480 eV, dipole correction) relaxed up to 6 Å on each side of the interface, and the same atoms of each slab alone, for up to three pairs of endings. The values are those of the pair with the highest work of separation less the cost of its two cuts, which is the potential's less what the bare slabs gain in DFT. Band edges are those of the unstrained bulk crystals in HSE06, plus any spin–orbit shift from r²SCAN in VASP, lined up by the atoms' potentials in each slab's middle, and followed to the interface along any field there.", "check_against_measurements": {"summary": "The valence offsets were compared with published measurements on 103 pairs, whatever face was measured, and the conduction offsets on 40, many of them derived from measured gaps. They were 0.91 and 0.93 eV off (root mean square). Half of the valence offsets were within 0.38 eV, but 19 missed by over 1 eV, and the worst by 3.9 eV. Sorted afterwards, those with a face that is said to be made neutral by a partly filled plane, or with a warning of a field, did no better than predicting no change, and those with a gap of over 6 eV were about 1.2 eV off. The work and the dipole are unchecked. About a fifth of the library was added after this comparison: most of its magnets, ordered alloys and semimetals, every crystal of over 24 atoms, and those with Pr, Nd or a noble gas.", "properties": {"valence offset": {"bar": "missed, with a mean error in a change of 0.92 eV, against a bar of 0.35 and 1.76 for predicting no change", "least_change_taken_as_resolved": "0.95 eV"}, "conduction offset": {"bar": "missed, with a mean error in a change of 0.70 eV, against a bar of 0.35 and 1.42 for predicting no change", "least_change_taken_as_resolved": "0.95 eV"}}}, "known_limit": "Our DFT code often warns that a k-mesh, which is shifted off Γ, lacks the crystal's symmetry. For 107 bulk crystals with that warning, the HSE06 gaps were within 0.1 eV of VASP's. Its effect on the slabs is untested.", "warnings": ["Only those faces of SrNb₂O₆ that have small cells were tried, so it may have one of lower energy.", "Nothing tests how far the two crystals would react in time, or whether this interface could be grown. Other faces, endings or oxygen contents can give very different values."], "caution": "Some of these results are doubtful; see the notes after them.", "substrate": {"formula": "Ge", "space_group": "Fd-3m", "lattice_lengths_A": [5.658, 5.658, 5.658], "face": "(110)", "cells_in_the_ending": 1, "outer_planes_before_relaxing": "Ge₂, Ge₂ at 2.0 Å", "hse06_gap_eV": 0.67, "r2scan_rvv10_gap_without_spin_orbit_coupling_eV": 0.44, "spin_orbit_coupling_included": true, "bare_ionisation_energy_eV": 4.63, "bare_electron_affinity_eV": 3.96}, "film": {"formula": "SrNb2O6", "space_group": "P2_1/c", "lattice_lengths_A": [7.688, 5.586, 11.003], "face": "(010)", "cells_in_the_ending": 1, "outer_planes_before_relaxing": "O₂, O₃ at 0.4 Å, SrNb₂O at 1.0 Å, SrNb₂O at 1.4 Å", "on_the_relaxed_bare_face": "each element's outermost atom lies at a depth of 0.0 Å for O, 1.1 Å for Nb and 1.3 Å for Sr", "note": "The lattice lengths are the unstrained crystal's, and the bare levels the strained film's.", "hse06_gap_eV": 4.51, "r2scan_rvv10_gap_without_spin_orbit_coupling_eV": 3.51, "spin_orbit_coupling_included": true, "bare_ionisation_energy_eV": 7.71, "bare_electron_affinity_eV": 3.2}, "fit": "1 cell of SrNb₂O₆(010) on 4 of Ge(110), with [100] along [1-10], in 90.5 Å² and 222 atoms; the film is strained by +4.2% and +2.8% in the plane and −3.1% along its normal", "values": {"valence_offset_eV": -4.37, "conduction_offset_eV": -0.54, "work_of_separation_J_per_m2": 0.91, "shortest_distance_across_A": 1.92, "interface_dipole_eV": -1.29, "alignment": "staggered (type II), with the lower conduction edge in SrNb₂O₆ and the higher valence edge in Ge"}, "standard_errors": {"valence_offset_eV": 0.2, "conduction_offset_eV": 0.2, "interface_dipole_eV": 0.2}, "definitions": {"valence_offset_eV": "The film's valence edge less the substrate's.", "conduction_offset_eV": "The film's conduction edge less the substrate's.", "work_of_separation_J_per_m2": "The energy to part the interface into two relaxed slabs, with the film still strained.", "shortest_distance_across_A": "The shortest distance between an atom of the substrate and one of the film.", "interface_dipole_eV": "How far joining raises the film's levels against the substrate's, from where a common vacuum level puts them.", "standard_errors": "Rough allowances for tied endings, a field in a slab, charge in r²SCAN's bands or a semimetal's gap on the k-mesh. They aren't statistical, and leave out the method's own error."}, "search": ["the learned potential PET-MAD, with D3's dispersion, relaxed 32 placings, and has a work of separation of 0.97 J/m² for this one", "Ge ends, before relaxing and in one cell of its face, in Ge₂, Ge₂ at 2.0 Å", "SrNb₂O₆ ends, before relaxing and in one cell of its face, in O₂, O₃ at 0.4 Å, SrNb₂O at 1.0 Å, SrNb₂O at 1.4 Å", "the far face of Ge, away from the interface, is capped with hydrogen, which the count of atoms includes"], "other_endings": [], "bonding": "shortest distance across 1.92 Å (O–Ge, the film's atom first); contacts within 1.17 times their covalent radii and 0.7 Å of both atoms' shortest: O–Ge 4.4 per nm² at 1.92–1.98 Å, Nb–Ge 2.2 per nm² at 2.78 Å, Sr–Ge 2.2 per nm² at 3.01–3.02 Å", "structure": {"cell_A": [[8.002, 0.0, 0.0], [0.0, 11.316, 0.0], [0.0, 0.0, 56.0]], "symbols": "Ge Ge Ge Ge Ge Ge Ge Ge Ge Ge Ge Ge Ge Ge Ge Ge Ge Ge Ge Ge Ge Ge H H Ge Ge Ge Ge Ge Ge Ge Ge Ge Ge Ge Ge Ge Ge Ge Ge Ge Ge Ge Ge Ge Ge H H Ge Ge Ge Ge Ge Ge Ge Ge Ge Ge Ge Ge Ge Ge Ge Ge Ge Ge Ge Ge Ge Ge H H Ge Ge Ge Ge Ge Ge Ge Ge Ge Ge Ge Ge Ge Ge Ge Ge Ge Ge Ge Ge Ge Ge H H O O O O O Sr Nb O Nb Nb O Nb Sr O O O O O O O O O O Sr Nb O Nb Nb O Nb Sr O O O O O O O O O O Sr Nb O Nb Nb O Nb Sr O O O O O O O O O O Sr Nb O Nb Nb O Nb Sr O O O O O O O O O O Sr Nb O Nb Nb O Nb Sr O O O O O O O O O O Sr Nb O Nb Nb O Nb Sr O O O O O O O O O O Sr Nb O Nb Nb O Nb Sr O O O O O", "substrate_atoms": 96, "positions_from_the_learned_potential_A": [[2.0, 4.23, 8.6], [0.0, 2.85, 8.6], [0.0, 1.42, 10.57], [2.0, 0.0, 10.57], [2.0, 4.25, 12.57], [0.0, 2.83, 12.57], [0.0, 1.41, 14.57], [2.0, 5.66, 14.57], [2.0, 4.24, 16.57], [0.0, 2.83, 16.57], [0.0, 1.41, 18.57], [2.0, 0.0, 18.57], [2.0, 4.24, 20.57], [0.0, 2.83, 20.57], [0.0, 1.41, 22.57], [2.0, 5.66, 22.57], [1.98, 4.21, 24.54], [7.98, 2.8, 24.6], [0.02, 1.46, 26.67], [1.99, 0.04, 26.58], [2.12, 4.62, 28.69], [0.24, 3.05, 28.57], [2.0, 5.14, 7.35], [0.01, 1.94, 7.36], [2.0, 9.89, 8.6], [0.0, 8.51, 8.6], [0.0, 7.08, 10.57], [2.0, 5.66, 10.57], [2.0, 9.9, 12.57], [0.0, 8.49, 12.57], [0.0, 7.07, 14.57], [2.0, 11.32, 14.57], [2.0, 9.9, 16.57], [0.0, 8.49, 16.57], [0.0, 7.07, 18.57], [2.0, 5.66, 18.57], [2.0, 9.9, 20.57], [0.0, 8.49, 20.57], [0.0, 7.07, 22.57], [2.0, 11.32, 22.57], [2.02, 9.91, 24.59], [0.01, 8.49, 24.58], [7.98, 7.02, 26.53], [2.0, 5.63, 26.5], [1.78, 9.73, 28.39], [7.84, 8.28, 28.61], [2.0, 10.79, 7.35], [0.01, 7.6, 7.36], [6.0, 4.23, 8.6], [4.0, 2.85, 8.6], [4.0, 1.42, 10.57], [6.0, 0.0, 10.57], [6.0, 4.25, 12.57], [4.0, 2.83, 12.57], [4.0, 1.41, 14.57], [6.0, 5.66, 14.57], [6.0, 4.24, 16.57], [4.0, 2.83, 16.57], [4.0, 1.41, 18.57], [6.0, 0.0, 18.57], [6.0, 4.24, 20.57], [4.0, 2.83, 20.57], [4.0, 1.41, 22.57], [6.0, 5.66, 22.57], [5.98, 4.21, 24.55], [3.98, 2.8, 24.59], [3.99, 1.44, 26.64], [6.0, 0.07, 26.6], [6.11, 4.42, 28.69], [4.12, 3.03, 28.53], [6.0, 5.14, 7.35], [4.01, 1.94, 7.36], [6.0, 9.89, 8.6], [4.0, 8.51, 8.6], [4.0, 7.08, 10.57], [6.0, 5.66, 10.57], [6.0, 9.9, 12.57], [4.0, 8.49, 12.57], [4.0, 7.07, 14.57], [6.0, 11.32, 14.57], [6.0, 9.9, 16.57], [4.0, 8.49, 16.57], [4.0, 7.07, 18.57], [6.0, 5.66, 18.57], [6.0, 9.9, 20.57], [4.0, 8.49, 20.57], [4.0, 7.07, 22.57], [6.0, 11.32, 22.57], [6.02, 9.94, 24.6], [4.03, 8.49, 24.6], [4.0, 7.0, 26.54], [6.02, 5.57, 26.55], [5.74, 9.74, 28.37], [3.83, 8.25, 28.62], [6.0, 10.79, 7.35], [4.01, 7.6, 7.36], [0.66, 10.35, 48.63], [4.89, 10.33, 48.65], [2.8, 0.93, 48.12], [0.41, 7.23, 48.34], [5.03, 7.24, 48.3], [2.75, 4.0, 47.38], [1.04, 0.59, 47.57], [2.77, 8.88, 47.42], [4.9, 0.58, 47.54], [4.64, 8.76, 47.48], [6.77, 0.76, 47.4], [0.61, 8.75, 47.46], [6.76, 5.7, 47.31], [4.6, 2.5, 46.91], [0.91, 2.49, 46.9], [6.82, 9.02, 46.88], [4.57, 10.86, 46.1], [1.13, 10.92, 46.07], [0.95, 5.1, 46.1], [4.55, 5.13, 46.11], [6.73, 3.44, 45.48], [1.06, 7.97, 45.59], [4.53, 8.02, 45.55], [6.82, 10.86, 44.97], [0.49, 3.19, 45.06], [6.74, 6.35, 44.93], [4.7, 3.16, 45.0], [4.89, 6.38, 44.67], [2.81, 3.21, 44.88], [1.0, 6.36, 44.62], [2.79, 9.79, 44.67], [5.13, 1.56, 44.09], [0.39, 1.59, 44.05], [2.78, 6.23, 44.12], [4.97, 4.49, 43.62], [0.59, 4.51, 43.62], [0.55, 10.15, 43.33], [5.02, 10.15, 43.33], [2.78, 0.53, 42.84], [0.4, 7.21, 42.88], [5.13, 7.19, 42.83], [2.78, 4.26, 42.28], [1.03, 0.69, 42.32], [2.81, 8.84, 42.27], [4.93, 0.72, 42.25], [4.63, 8.83, 41.97], [6.75, 0.7, 41.95], [0.53, 8.85, 41.91], [6.78, 5.29, 41.95], [4.43, 2.35, 41.4], [1.16, 2.33, 41.35], [6.78, 9.01, 41.39], [4.54, 10.71, 40.9], [1.01, 10.71, 40.89], [1.01, 5.05, 40.63], [4.53, 5.05, 40.62], [6.78, 3.36, 40.13], [1.17, 7.99, 40.17], [4.43, 8.01, 40.12], [6.78, 10.94, 39.57], [0.53, 3.19, 39.61], [6.75, 6.36, 39.56], [4.63, 3.17, 39.54], [4.93, 6.37, 39.27], [2.81, 3.18, 39.25], [1.03, 6.35, 39.2], [2.78, 9.92, 39.24], [5.13, 1.53, 38.69], [0.39, 1.55, 38.64], [2.78, 6.19, 38.67], [5.02, 4.49, 38.19], [0.56, 4.5, 38.19], [0.55, 10.15, 37.92], [5.02, 10.15, 37.92], [2.78, 0.53, 37.43], [0.4, 7.21, 37.46], [5.13, 7.19, 37.41], [2.78, 4.26, 36.86], [1.03, 0.69, 36.9], [2.81, 8.84, 36.86], [4.93, 0.72, 36.84], [4.63, 8.83, 36.56], [6.75, 0.7, 36.54], [0.53, 8.85, 36.49], [6.78, 5.29, 36.54], [4.43, 2.35, 35.98], [1.16, 2.33, 35.93], [6.78, 9.01, 35.97], [4.54, 10.71, 35.48], [1.01, 10.71, 35.48], [0.97, 5.02, 35.22], [4.59, 5.04, 35.22], [6.79, 3.29, 34.67], [1.17, 7.99, 34.73], [4.45, 8.03, 34.67], [6.75, 10.97, 34.14], [0.57, 3.17, 34.2], [6.75, 6.35, 33.99], [4.68, 3.13, 34.15], [4.88, 6.37, 33.88], [2.83, 3.17, 33.91], [1.08, 6.34, 33.83], [2.74, 10.07, 33.86], [5.07, 1.58, 33.14], [0.49, 1.62, 33.12], [2.83, 6.09, 33.39], [5.01, 4.45, 32.75], [0.64, 4.47, 32.74], [0.56, 10.3, 32.51], [4.82, 10.28, 32.47], [2.74, 0.74, 31.78], [0.64, 7.1, 32.0], [4.89, 7.06, 31.95], [2.84, 4.04, 31.6], [0.95, 0.72, 31.36], [2.7, 8.8, 31.6], [4.96, 0.7, 31.3], [4.51, 8.78, 31.26], [6.77, 0.72, 31.23], [0.47, 8.83, 31.26], [6.85, 5.56, 31.4], [4.36, 2.14, 30.18], [0.81, 2.14, 30.13], [6.67, 8.79, 31.22], [4.93, 10.51, 29.96], [1.16, 10.5, 30.04]], "relaxed_positions_A": [[2.0, 4.23, 8.6], [0.0, 2.85, 8.6], [0.0, 1.42, 10.57], [2.0, 0.0, 10.57], [2.0, 4.25, 12.57], [0.0, 2.83, 12.57], [0.0, 1.41, 14.57], [2.0, 5.66, 14.57], [2.0, 4.24, 16.57], [0.0, 2.83, 16.57], [0.0, 1.41, 18.57], [2.0, 0.0, 18.57], [2.0, 4.24, 20.57], [0.0, 2.83, 20.57], [0.0, 1.41, 22.57], [2.0, 5.66, 22.57], [1.98, 4.22, 24.54], [7.98, 2.82, 24.58], [0.04, 1.45, 26.63], [2.02, 0.06, 26.55], [2.09, 4.6, 28.68], [0.22, 3.04, 28.5], [2.0, 5.14, 7.35], [0.01, 1.94, 7.36], [2.0, 9.89, 8.6], [0.0, 8.51, 8.6], [0.0, 7.08, 10.57], [2.0, 5.66, 10.57], [2.0, 9.9, 12.57], [0.0, 8.49, 12.57], [0.0, 7.07, 14.57], [2.0, 11.32, 14.57], [2.0, 9.9, 16.57], [0.0, 8.49, 16.57], [0.0, 7.07, 18.57], [2.0, 5.66, 18.57], [2.0, 9.9, 20.57], [0.0, 8.49, 20.57], [0.0, 7.07, 22.57], [2.0, 11.32, 22.57], [2.02, 9.89, 24.58], [0.0, 8.49, 24.58], [7.97, 7.01, 26.52], [2.0, 5.63, 26.51], [1.81, 9.75, 28.34], [7.86, 8.35, 28.57], [2.0, 10.79, 7.35], [0.01, 7.6, 7.36], [6.0, 4.23, 8.6], [4.0, 2.85, 8.6], [4.0, 1.42, 10.57], [6.0, 0.0, 10.57], [6.0, 4.25, 12.57], [4.0, 2.83, 12.57], [4.0, 1.41, 14.57], [6.0, 5.66, 14.57], [6.0, 4.24, 16.57], [4.0, 2.83, 16.57], [4.0, 1.41, 18.57], [6.0, 0.0, 18.57], [6.0, 4.24, 20.57], [4.0, 2.83, 20.57], [4.0, 1.41, 22.57], [6.0, 5.66, 22.57], [5.99, 4.23, 24.55], [3.99, 2.83, 24.58], [4.0, 1.46, 26.61], [6.01, 0.09, 26.58], [6.1, 4.37, 28.71], [4.09, 3.04, 28.49], [6.0, 5.14, 7.35], [4.01, 1.94, 7.36], [6.0, 9.89, 8.6], [4.0, 8.51, 8.6], [4.0, 7.08, 10.57], [6.0, 5.66, 10.57], [6.0, 9.9, 12.57], [4.0, 8.49, 12.57], [4.0, 7.07, 14.57], [6.0, 11.32, 14.57], [6.0, 9.9, 16.57], [4.0, 8.49, 16.57], [4.0, 7.07, 18.57], [6.0, 5.66, 18.57], [6.0, 9.9, 20.57], [4.0, 8.49, 20.57], [4.0, 7.07, 22.57], [6.0, 11.32, 22.57], [6.02, 9.93, 24.59], [4.03, 8.48, 24.59], [4.0, 6.99, 26.54], [6.01, 5.56, 26.58], [5.76, 9.75, 28.34], [3.84, 8.3, 28.61], [6.0, 10.79, 7.35], [4.01, 7.6, 7.36], [0.65, 10.34, 48.61], [4.89, 10.33, 48.63], [2.79, 0.92, 48.1], [0.41, 7.22, 48.32], [5.02, 7.23, 48.28], [2.74, 4.0, 47.36], [1.04, 0.58, 47.55], [2.76, 8.87, 47.4], [4.9, 0.58, 47.52], [4.64, 8.76, 47.46], [6.76, 0.75, 47.39], [0.61, 8.75, 47.44], [6.75, 5.69, 47.29], [4.6, 2.49, 46.89], [0.9, 2.49, 46.88], [6.81, 9.02, 46.86], [4.56, 10.86, 46.08], [1.12, 10.92, 46.05], [0.95, 5.09, 46.09], [4.54, 5.12, 46.09], [6.73, 3.43, 45.46], [1.05, 7.96, 45.57], [4.53, 8.01, 45.53], [6.81, 10.85, 44.95], [0.48, 3.19, 45.04], [6.74, 6.34, 44.91], [4.69, 3.15, 44.98], [4.89, 6.38, 44.66], [2.81, 3.2, 44.87], [1.0, 6.35, 44.61], [2.79, 9.78, 44.65], [5.12, 1.55, 44.07], [0.38, 1.59, 44.03], [2.77, 6.22, 44.1], [4.96, 4.48, 43.6], [0.58, 4.5, 43.6], [0.55, 10.15, 43.31], [5.02, 10.14, 43.31], [2.77, 0.53, 42.83], [0.39, 7.2, 42.86], [5.12, 7.18, 42.81], [2.77, 4.25, 42.26], [1.03, 0.69, 42.3], [2.8, 8.83, 42.26], [4.92, 0.71, 42.23], [4.63, 8.82, 41.96], [6.74, 0.7, 41.94], [0.52, 8.84, 41.89], [6.78, 5.28, 41.93], [4.43, 2.35, 41.38], [1.16, 2.33, 41.33], [6.77, 9.0, 41.37], [4.53, 10.7, 40.88], [1.0, 10.7, 40.87], [1.0, 5.04, 40.61], [4.53, 5.05, 40.6], [6.77, 3.35, 40.12], [1.16, 7.98, 40.16], [4.42, 8.01, 40.11], [6.78, 10.94, 39.55], [0.52, 3.18, 39.59], [6.74, 6.35, 39.55], [4.63, 3.16, 39.53], [4.92, 6.37, 39.25], [2.8, 3.17, 39.23], [1.03, 6.35, 39.18], [2.77, 9.91, 39.23], [5.12, 1.52, 38.67], [0.38, 1.55, 38.62], [2.77, 6.19, 38.65], [5.02, 4.48, 38.17], [0.55, 4.49, 38.17], [0.55, 10.15, 37.9], [5.02, 10.14, 37.9], [2.77, 0.53, 37.41], [0.39, 7.2, 37.44], [5.12, 7.18, 37.4], [2.77, 4.25, 36.84], [1.03, 0.69, 36.88], [2.8, 8.83, 36.84], [4.92, 0.71, 36.82], [4.63, 8.82, 36.54], [6.74, 0.7, 36.52], [0.52, 8.84, 36.48], [6.78, 5.28, 36.52], [4.43, 2.35, 35.96], [1.16, 2.33, 35.91], [6.77, 9.0, 35.95], [4.53, 10.7, 35.46], [1.0, 10.7, 35.46], [0.96, 5.03, 35.22], [4.6, 5.04, 35.22], [6.78, 3.29, 34.68], [1.16, 8.0, 34.74], [4.44, 8.03, 34.68], [6.74, 10.96, 34.06], [0.56, 3.16, 34.16], [6.76, 6.38, 34.01], [4.68, 3.13, 34.12], [4.88, 6.37, 33.87], [2.83, 3.18, 33.89], [1.07, 6.34, 33.82], [2.73, 10.16, 33.79], [5.07, 1.58, 33.14], [0.49, 1.62, 33.11], [2.82, 6.09, 33.41], [5.02, 4.46, 32.75], [0.62, 4.48, 32.74], [0.53, 10.29, 32.46], [4.82, 10.27, 32.46], [2.74, 0.71, 31.79], [0.67, 7.07, 31.99], [4.85, 7.02, 31.96], [2.85, 4.15, 31.57], [0.96, 0.7, 31.29], [2.71, 8.78, 31.62], [4.95, 0.7, 31.25], [4.51, 8.77, 31.27], [6.77, 0.75, 31.23], [0.49, 8.81, 31.24], [6.84, 5.59, 31.36], [4.33, 2.12, 30.15], [0.81, 2.09, 30.07], [6.67, 8.7, 31.25], [4.93, 10.5, 29.97], [1.16, 10.49, 30.03]], "largest_force_eV_per_A": 0.034}, "notes_on_the_results": {"warnings": ["In r²SCAN's narrower gaps the two crystals' bands overlap, so charge that passes between them may make the offsets too small."]}, "run_times": ["structure search with the learned potential PET-MAD and D3 (222 atoms): 379 s on 16 vCPUs (AMD EPYC).", "r²SCAN+rVV10 potentials and edges of a bulk crystal in our DFT code, 2 runs (2 to 36 atoms): 3 to 17 s each on 16 vCPUs (AMD EPYC).", "HSE06 band edges of a bulk crystal in our DFT code (2 atoms): 4 s on 16 vCPUs (AMD EPYC).", "HSE06 band edges of a bulk crystal in our DFT code (36 atoms): 12 s on 60 vCPUs (AMD EPYC).", "r²SCAN+rVV10 relaxation of a slab in our DFT code, 3 runs (96 to 222 atoms): 70 to 536 s each on 16 vCPUs (AMD EPYC).", "r²SCAN+rVV10 single point of a slab in our DFT code (222 atoms): 157 s on 60 vCPUs (AMD EPYC).", "r²SCAN+rVV10 single point of a slab in our DFT code, 2 runs (96 to 126 atoms): 67 to 76 s each on 16 vCPUs (AMD EPYC)."]}